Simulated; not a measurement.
{"material": "Fm-3m Rh(111) on C2/c Lu₂SiO₅(11-1)", "family": "metals on semiconductors and insulators", "design": {"substrate": "Lu2SiO5", "film": "Rh", "fit": 1}, "method": "One abrupt interface between two stoichiometric slabs in vacuum, at 0 K, with the film strained to the substrate. Indices are on the axes of each space group's standard setting. Each crystal was relaxed beforehand in r²SCAN+rVV10 in VASP. The learned potential PET-MAD ranked its faces and endings, and with D3 chose the arrangement, and but for magnetic metals and some other magnets set the film's thinning and inner displacements and each slab's far face, which DFT holds as they are. r²SCAN+rVV10 in our DFT code (PAW, 480 eV, dipole correction) relaxed up to 6 Å on each side of the interface, and the same atoms of each slab alone, for up to three pairs of endings. The values are those of the pair with the highest work of separation less the cost of its two cuts, which is the potential's less what the bare slabs gain in DFT. Band edges are those of the unstrained bulk crystals in HSE06, plus any spin–orbit shift from r²SCAN in VASP, lined up by the atoms' potentials in each slab's middle, and followed to the interface along any field there.", "check_against_measurements": {"summary": "The barriers were compared with published measurements on 249 pairs, whatever face was measured and with a pair's two barriers related by its measured gap, and were 0.45 eV off for electrons and 0.53 for holes (root mean square), with the largest misses on wide gaps. Their differences between two substrates under one metal beat predicting none, though for electrons only narrowly without the gaps of over 5 eV, but those between two metals on one substrate didn't: they were 0.44 eV off against 0.38, though 70% of those measured at 0.2 eV or more had the right sign. The works were compared with those of 62 pairs, mostly from liquid drops on ceramics or glass and then raised by 28% (the median by which the solid metals' calculated surface energies exceed their liquids' measured surface tensions), and were 0.76 J/m² too high on average, most of all on nitrides, SiC and diamond, and their differences were worse than predicting none (1.04 against 0.54 J/m²). The dipole is unchecked. Where two metals' barriers were calculated to differ by 0.65 eV or more, the measured difference was typically a third of that, so a ranking of metals is the calculation's, and may not hold in real contacts. The 25 electron barriers that were calculated at 0.6 eV or less, with 1.5 eV or more for holes, were 0.5 eV too low on average. About a fifth of the library was added after this comparison: most of its magnets, ordered alloys and semimetals, every crystal of over 24 atoms, and those with Pr, Nd or a noble gas. Eleven electron barriers with those metals, seven of them Cr's, were then 0.77 eV off, or 0.43 without Cr on BN, which was 2.2 eV too low. Three more were stopped unfinished.", "properties": {"electron barrier": {"bar": "missed, with an error in a change of substrate of 0.63 eV, against a bar of 0.40 and 1.31 for predicting no change", "least_change_taken_as_resolved": "0.65 eV"}, "hole barrier": {"bar": "missed, with an error in a change of substrate of 0.80 eV, against a bar of 0.40 and 1.71 for predicting no change", "least_change_taken_as_resolved": "0.8 eV"}}, "failed": {"a barrier's change between two metals on one substrate": "an error of 0.44 eV, against a bar of 0.40 and 0.38 for predicting no change", "work of separation": "an error in a change of 1.04 J/m², against a bar of 0.45 and 0.54 for predicting no change"}}, "known_limit": "Against measurements of liquid metals on crystals with a gap, this method's works of separation did worse than predicting no change. They are those of ideal, clean faces, and can be many times the measured ones, above all on diamond, SiC and nitrides. Where our DFT code holds a lanthanide's 4f shell in the core, it uses pslibrary's PAW files with an added f projector. That projector was set by agreement with VASP, so a repeat in VASP isn't wholly independent.", "warnings": ["The 4f electrons of Lu are held in the core, as for a trivalent atom, by pslibrary's PAW files with an added f projector that was set by agreement with VASP.", "Only those faces of Lu₂SiO₅ that have small cells were tried, so it may have one of lower energy.", "Nothing tests how far the two crystals would react in time, or whether this interface could be grown. Other faces, endings or oxygen contents can give very different values."], "caution": "Some of these results are doubtful; see the notes after them.", "substrate": {"formula": "Lu2SiO5", "space_group": "C2/c", "lattice_lengths_A": [14.141, 6.564, 10.09], "face": "(11-1)", "cells_in_the_ending": 1, "outer_planes_before_relaxing": "LuO₂, LuSiO₃ at 0.9 Å, Lu₂O at 1.6 Å, O₂ at 2.0 Å (the cut goes through a plane of LuO₃, and leaves it partly filled, with LuO₂)", "on_the_relaxed_bare_face": "each element's outermost atom lies at a depth of 0.0 Å for O, 0.3 Å for Lu and 1.0 Å for Si", "hse06_gap_eV": 6.52, "r2scan_rvv10_gap_without_spin_orbit_coupling_eV": 5.37, "spin_orbit_coupling_included": true, "bare_ionisation_energy_eV": 7.15, "bare_electron_affinity_eV": 0.64}, "film": {"formula": "Rh", "space_group": "Fm-3m", "lattice_lengths_A": [3.795, 3.795, 3.795], "face": "(111)", "cells_in_the_ending": 1, "outer_planes_before_relaxing": "Rh, Rh at 2.2 Å", "note": "The lattice lengths are the unstrained crystal's, and the bare levels the strained film's.", "bare_work_function_eV": 5.27}, "fit": "12 cells of Rh(111) on 1 of Lu₂SiO₅(11-1), with [01-1] along [1-10], in 72.6 Å² and 200 atoms; the film is strained by +0.4% and −3.4% in the plane and +1.0% along its normal", "values": {"electron_barrier_eV": 2.92, "hole_barrier_eV": 3.6, "work_of_separation_J_per_m2": 1.36, "shortest_distance_across_A": 2.05, "interface_dipole_eV": 1.72}, "standard_errors": {}, "definitions": {"electron_barrier_eV": "The substrate's conduction edge less the Fermi level.", "hole_barrier_eV": "The Fermi level less the substrate's valence edge.", "work_of_separation_J_per_m2": "The energy to part the interface into two relaxed slabs, with the film still strained.", "shortest_distance_across_A": "The shortest distance between an atom of the substrate and one of the film.", "interface_dipole_eV": "How far joining raises the film's levels against the substrate's, from where a common vacuum level puts them."}, "search": ["the learned potential PET-MAD, with D3's dispersion, relaxed 32 placings, and has a work of separation of 1.41 J/m² for this one", "Lu₂SiO₅ ends, before relaxing and in one cell of its face, in LuO₂, LuSiO₃ at 0.9 Å, Lu₂O at 1.6 Å, O₂ at 2.0 Å (the cut goes through a plane of LuO₃, and leaves it partly filled, with LuO₂)"], "other_endings": [], "bonding": "shortest distance across 2.05 Å (Rh–O, the film's atom first); contacts within 1.17 times their covalent radii and 0.7 Å of both atoms' shortest: Rh–O 4.1 per nm² at 2.05–2.38 Å, Rh–Lu 6.9 per nm² at 2.72–3.80 Å", "structure": {"cell_A": [[7.795, 0.0, 0.0], [-0.168, 9.313, 0.0], [0.0, 0.0, 48.0]], "symbols": "O O Lu O O Lu O Si O Lu Lu O O O Si O O Si O O O Lu Lu O Si O Lu O O Lu O O O O Lu O O Lu O Si O Lu Lu O O O Si O O Si O O O Lu Lu O Si O Lu O O Lu O O O O Lu O O Lu O Si O Lu Lu O O O Si O O Si O O O Lu Lu O Si O Lu O O Lu O O O O Lu O O Lu O Si O Lu Lu O O O Si O O Si O O O Lu Lu O Si O Lu O O Lu O O Rh Rh Rh Rh Rh Rh Rh Rh Rh Rh Rh Rh Rh Rh Rh Rh Rh Rh Rh Rh Rh Rh Rh Rh Rh Rh Rh Rh Rh Rh Rh Rh Rh Rh Rh Rh Rh Rh Rh Rh Rh Rh Rh Rh Rh Rh Rh Rh Rh Rh Rh Rh Rh Rh Rh Rh Rh Rh Rh Rh Rh Rh Rh Rh Rh Rh Rh Rh Rh Rh Rh Rh", "substrate_atoms": 128, "positions_from_the_learned_potential_A": [[3.35, 8.35, 6.82], [0.93, 3.57, 6.98], [3.95, 6.33, 7.19], [0.49, 0.86, 7.52], [2.92, 1.81, 7.68], [1.32, 8.33, 7.67], [5.24, 4.66, 7.59], [1.37, 2.22, 7.73], [2.16, 6.2, 8.12], [4.29, 0.45, 8.36], [0.43, 4.94, 8.48], [7.36, 7.1, 8.42], [4.71, 7.14, 8.97], [5.32, 2.29, 9.0], [5.16, 3.9, 9.01], [1.05, 2.71, 9.33], [2.41, 8.71, 9.44], [6.2, 7.62, 9.45], [6.01, 9.22, 9.54], [6.54, 4.28, 9.86], [3.87, 4.37, 9.91], [3.08, 6.43, 10.36], [7.05, 1.83, 10.31], [1.3, 5.29, 10.55], [2.05, 9.25, 10.95], [6.37, 7.04, 10.96], [2.28, 3.3, 11.04], [0.66, 0.2, 11.16], [3.12, 1.27, 11.15], [7.3, 5.18, 11.7], [2.68, 8.06, 11.85], [0.36, 3.14, 12.0], [6.13, 1.33, 12.24], [3.63, 5.74, 12.42], [6.78, 8.57, 12.51], [3.4, 3.17, 13.03], [5.83, 4.28, 13.07], [4.2, 1.12, 13.09], [0.07, 6.77, 13.16], [4.25, 4.53, 13.31], [4.99, 8.49, 13.66], [7.17, 2.66, 13.83], [3.22, 7.34, 13.9], [2.57, 0.09, 14.17], [7.66, 0.18, 14.37], [0.27, 4.58, 14.62], [0.13, 6.19, 14.67], [3.91, 5.03, 14.83], [5.32, 1.78, 14.87], [1.31, 0.62, 15.03], [1.16, 2.23, 15.09], [1.57, 6.63, 15.33], [6.66, 6.72, 15.54], [5.84, 8.78, 15.8], [2.06, 4.15, 15.87], [4.08, 7.63, 16.04], [4.98, 2.28, 16.39], [1.36, 0.04, 16.54], [5.03, 5.69, 16.61], [3.4, 2.53, 16.63], [5.83, 3.64, 16.67], [2.29, 7.55, 17.19], [5.6, 1.07, 17.28], [3.1, 5.48, 17.46], [1.1, 3.69, 17.7], [6.39, 8.1, 17.88], [1.91, 1.62, 17.98], [6.16, 5.54, 18.5], [0.8, 6.64, 18.53], [6.96, 3.49, 18.56], [2.84, 9.14, 18.62], [7.01, 6.89, 18.77], [0.12, 1.54, 19.12], [2.14, 5.02, 19.3], [6.16, 0.39, 19.37], [5.33, 2.46, 19.63], [2.63, 2.54, 19.84], [3.04, 6.94, 20.08], [2.89, 8.56, 20.14], [6.68, 7.4, 20.3], [0.29, 4.14, 20.33], [4.07, 2.98, 20.49], [3.93, 4.6, 20.55], [4.33, 9.0, 20.79], [1.63, 9.08, 21.0], [0.97, 1.83, 21.27], [4.82, 6.52, 21.33], [7.01, 0.68, 21.51], [-0.05, 4.64, 21.86], [4.13, 2.4, 22.01], [0.0, 8.05, 22.07], [6.17, 4.9, 22.1], [0.8, 6.0, 22.14], [5.22, 0.6, 22.65], [0.57, 3.44, 22.75], [5.86, 7.82, 22.93], [3.78, 6.06, 23.16], [1.55, 1.11, 23.37], [4.64, 4.01, 23.41], [1.04, 7.92, 24.06], [3.55, 8.94, 23.96], [1.89, 5.88, 24.14], [5.56, 2.16, 24.19], [2.0, 9.22, 24.26], [2.93, 3.94, 24.69], [4.93, 7.33, 24.8], [1.19, 2.72, 24.85], [0.32, 4.76, 25.35], [5.4, 5.03, 25.17], [5.82, 9.23, 25.55], [5.81, 1.52, 25.65], [1.89, 0.4, 25.8], [3.05, 6.69, 25.87], [6.76, 5.28, 26.08], [6.73, 6.88, 26.19], [7.3, 1.99, 26.1], [4.65, 1.98, 26.7], [3.91, 4.08, 26.73], [-0.1, 8.75, 26.74], [2.07, 2.94, 27.03], [2.87, 7.04, 27.47], [6.38, 4.43, 27.41], [2.93, 0.94, 27.69], [1.39, 7.59, 27.84], [3.9, 8.25, 27.86], [0.14, 2.98, 27.93], [3.21, 5.58, 28.11], [0.66, 0.88, 28.2], [1.72, 4.81, 41.18], [1.68, 6.34, 39.02], [2.99, 5.56, 36.84], [1.69, 4.77, 34.62], [1.67, 6.29, 32.38], [2.97, 5.48, 30.17], [1.8, 0.15, 41.18], [1.76, 1.69, 39.02], [3.07, 0.9, 36.84], [1.78, 0.1, 34.61], [1.73, 1.64, 32.48], [3.06, 0.87, 30.4], [0.46, 2.48, 41.18], [0.42, 4.01, 39.02], [1.73, 3.23, 36.84], [0.43, 2.44, 34.63], [0.41, 3.98, 32.47], [1.72, 3.17, 30.33], [6.91, 4.81, 41.18], [6.88, 6.34, 39.02], [0.39, 5.56, 36.84], [6.89, 4.77, 34.64], [6.85, 6.3, 32.44], [0.35, 5.47, 30.27], [0.38, 7.13, 41.18], [0.34, 8.67, 39.02], [1.65, 7.89, 36.84], [0.35, 7.09, 34.62], [0.32, 8.62, 32.4], [1.58, 7.81, 30.15], [7.0, 0.15, 41.18], [6.96, 1.69, 39.02], [0.47, 0.9, 36.84], [6.97, 0.1, 34.62], [6.94, 1.61, 32.45], [0.45, 0.84, 30.22], [5.66, 2.48, 41.18], [5.62, 4.01, 39.02], [6.93, 3.23, 36.84], [5.63, 2.44, 34.65], [5.57, 3.99, 32.5], [6.86, 3.17, 30.41], [4.31, 4.81, 41.18], [4.28, 6.34, 39.02], [5.59, 5.56, 36.84], [4.28, 4.78, 34.63], [4.25, 6.33, 32.35], [5.58, 5.48, 30.26], [5.57, 7.13, 41.18], [5.53, 8.67, 39.02], [6.84, 7.89, 36.84], [5.54, 7.1, 34.6], [5.49, 8.62, 32.39], [6.79, 7.81, 30.27], [4.4, 0.15, 41.18], [4.36, 1.69, 39.02], [5.67, 0.9, 36.84], [4.38, 0.1, 34.61], [4.35, 1.65, 32.49], [5.63, 0.88, 30.26], [3.06, 2.48, 41.18], [3.02, 4.01, 39.02], [4.33, 3.23, 36.84], [3.03, 2.43, 34.64], [3.01, 4.0, 32.45], [4.3, 3.15, 30.27], [2.97, 7.13, 41.18], [2.94, 8.67, 39.02], [4.24, 7.89, 36.84], [2.95, 7.09, 34.6], [2.9, 8.59, 32.41], [4.21, 7.9, 30.06]], "relaxed_positions_A": [[3.35, 8.35, 6.82], [0.93, 3.57, 6.98], [3.95, 6.33, 7.19], [0.49, 0.86, 7.52], [2.92, 1.81, 7.68], [1.32, 8.33, 7.67], [5.24, 4.66, 7.59], [1.37, 2.22, 7.73], [2.16, 6.2, 8.12], [4.29, 0.45, 8.36], [0.43, 4.94, 8.48], [7.36, 7.1, 8.42], [4.71, 7.14, 8.97], [5.32, 2.29, 9.0], [5.16, 3.9, 9.01], [1.05, 2.71, 9.33], [2.41, 8.71, 9.44], [6.2, 7.62, 9.45], [6.01, 9.22, 9.54], [6.54, 4.28, 9.86], [3.87, 4.37, 9.91], [3.08, 6.43, 10.36], [7.05, 1.83, 10.31], [1.3, 5.29, 10.55], [2.05, 9.25, 10.95], [6.37, 7.04, 10.96], [2.28, 3.3, 11.04], [0.66, 0.2, 11.16], [3.12, 1.27, 11.15], [7.3, 5.18, 11.7], [2.68, 8.06, 11.85], [0.36, 3.14, 12.0], [6.13, 1.33, 12.24], [3.63, 5.74, 12.42], [6.78, 8.57, 12.51], [3.4, 3.17, 13.03], [5.83, 4.28, 13.07], [4.2, 1.12, 13.09], [0.07, 6.77, 13.16], [4.25, 4.53, 13.31], [4.99, 8.49, 13.66], [7.17, 2.66, 13.83], [3.22, 7.34, 13.9], [2.57, 0.09, 14.17], [7.66, 0.18, 14.37], [0.27, 4.58, 14.62], [0.13, 6.19, 14.67], [3.91, 5.03, 14.83], [5.32, 1.78, 14.87], [1.31, 0.62, 15.03], [1.16, 2.23, 15.09], [1.57, 6.63, 15.33], [6.66, 6.72, 15.54], [5.84, 8.78, 15.8], [2.06, 4.15, 15.87], [4.08, 7.63, 16.04], [4.98, 2.28, 16.39], [1.36, 0.04, 16.54], [5.03, 5.69, 16.61], [3.4, 2.53, 16.63], [5.83, 3.64, 16.67], [2.29, 7.55, 17.19], [5.6, 1.07, 17.28], [3.1, 5.48, 17.46], [1.1, 3.69, 17.7], [6.39, 8.1, 17.88], [1.91, 1.62, 17.98], [6.16, 5.54, 18.5], [0.8, 6.64, 18.53], [6.96, 3.49, 18.56], [2.84, 9.14, 18.62], [7.01, 6.89, 18.77], [0.12, 1.54, 19.12], [2.14, 5.02, 19.3], [6.16, 0.39, 19.37], [5.33, 2.46, 19.63], [2.63, 2.54, 19.84], [3.04, 6.94, 20.08], [2.89, 8.56, 20.14], [6.68, 7.4, 20.3], [0.29, 4.14, 20.33], [4.07, 2.98, 20.49], [3.93, 4.6, 20.55], [4.33, 9.0, 20.79], [1.63, 9.08, 21.0], [0.97, 1.83, 21.27], [4.82, 6.52, 21.33], [7.01, 0.68, 21.51], [-0.05, 4.64, 21.86], [4.13, 2.4, 22.01], [0.0, 8.05, 22.07], [6.17, 4.9, 22.1], [0.8, 6.0, 22.14], [5.22, 0.6, 22.65], [0.57, 3.44, 22.75], [5.87, 7.83, 22.91], [3.81, 6.06, 23.14], [1.56, 1.14, 23.34], [4.65, 4.01, 23.39], [1.07, 7.92, 24.01], [3.56, 8.94, 23.94], [1.92, 5.88, 24.09], [5.56, 2.17, 24.15], [2.01, 9.23, 24.22], [2.92, 3.95, 24.64], [4.94, 7.33, 24.77], [1.2, 2.74, 24.81], [0.34, 4.78, 25.26], [5.39, 5.02, 25.14], [5.83, 9.25, 25.53], [5.82, 1.55, 25.62], [1.88, 0.41, 25.76], [3.07, 6.65, 25.8], [6.78, 5.28, 26.02], [6.73, 6.9, 26.1], [7.32, 2.02, 26.06], [4.64, 2.03, 26.64], [3.87, 4.12, 26.65], [-0.08, 8.75, 26.68], [2.08, 2.95, 26.95], [2.86, 7.05, 27.4], [6.46, 4.45, 27.36], [2.93, 0.95, 27.61], [1.36, 7.55, 27.73], [3.85, 8.29, 27.77], [0.18, 2.98, 27.88], [3.24, 5.6, 28.07], [0.7, 0.87, 28.13], [1.71, 4.84, 41.17], [1.68, 6.38, 39.01], [2.98, 5.6, 36.83], [1.69, 4.81, 34.62], [1.66, 6.33, 32.38], [2.98, 5.51, 30.16], [1.8, 0.19, 41.17], [1.76, 1.72, 39.01], [3.07, 0.94, 36.83], [1.77, 0.14, 34.61], [1.73, 1.68, 32.45], [3.06, 0.9, 30.33], [0.46, 2.52, 41.17], [0.42, 4.05, 39.01], [1.73, 3.27, 36.83], [0.43, 2.48, 34.62], [0.4, 4.01, 32.44], [1.73, 3.21, 30.31], [6.91, 4.84, 41.17], [6.87, 6.38, 39.01], [0.39, 5.6, 36.83], [6.88, 4.81, 34.64], [6.85, 6.33, 32.42], [0.35, 5.51, 30.25], [0.37, 7.17, 41.17], [0.33, 8.71, 39.01], [1.64, 7.93, 36.83], [0.35, 7.13, 34.62], [0.31, 8.65, 32.4], [1.58, 7.85, 30.14], [6.99, 0.19, 41.17], [6.96, 1.72, 39.01], [0.47, 0.94, 36.83], [6.97, 0.14, 34.61], [6.95, 1.65, 32.42], [0.45, 0.87, 30.17], [5.65, 2.52, 41.17], [5.62, 4.05, 39.01], [6.92, 3.27, 36.83], [5.63, 2.48, 34.64], [5.58, 4.02, 32.47], [6.86, 3.2, 30.35], [4.31, 4.84, 41.17], [4.27, 6.38, 39.01], [5.58, 5.6, 36.83], [4.28, 4.82, 34.63], [4.25, 6.35, 32.35], [5.58, 5.51, 30.24], [5.57, 7.17, 41.17], [5.53, 8.71, 39.01], [6.84, 7.93, 36.83], [5.54, 7.14, 34.61], [5.5, 8.65, 32.39], [6.79, 7.85, 30.25], [4.4, 0.19, 41.17], [4.36, 1.72, 39.01], [5.67, 0.94, 36.83], [4.37, 0.14, 34.61], [4.34, 1.69, 32.47], [5.63, 0.9, 30.26], [3.05, 2.52, 41.17], [3.02, 4.05, 39.01], [4.32, 3.27, 36.83], [3.03, 2.47, 34.64], [3.0, 4.02, 32.44], [4.3, 3.2, 30.26], [2.97, 7.17, 41.17], [2.93, 8.71, 39.01], [4.24, 7.93, 36.83], [2.95, 7.13, 34.59], [2.9, 8.64, 32.39], [4.21, 7.92, 30.09]], "largest_force_eV_per_A": 0.056}, "notes_on_the_results": {"warnings": ["Lu₂SiO₅'s bare levels, and so the dipole, are those of its partly filled plane, and may be far from a real surface's. So may the line-up, where the crystals hardly bond."]}, "run_times": ["structure search with the learned potential PET-MAD and D3 (200 atoms): 480 s on 16 vCPUs (AMD EPYC).", "r²SCAN+rVV10 potentials and edges of a bulk crystal in our DFT code (32 atoms): 26 s on 16 vCPUs (AMD EPYC).", "HSE06 band edges of a bulk crystal in our DFT code (32 atoms): 62 s on 60 vCPUs (AMD EPYC).", "r²SCAN+rVV10 relaxation of a slab in our DFT code, 3 runs (128 to 200 atoms): 323 to 5,570 s each on 16 vCPUs (AMD EPYC).", "r²SCAN+rVV10 single point of a slab in our DFT code (200 atoms): 856 s on 60 vCPUs (AMD EPYC).", "r²SCAN+rVV10 single point of a slab in our DFT code (128 atoms): 329 s on 16 vCPUs (AMD EPYC).", "r²SCAN+rVV10 relaxation of a slab in our DFT code (72 atoms): 85 s on 16 vCPUs (Intel Xeon).", "r²SCAN+rVV10 single point of a slab in our DFT code (72 atoms): 138 s on 16 vCPUs (Intel Xeon)."]}